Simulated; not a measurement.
{"formula": "Sr2As6O11", "space_group": "P1", "property": "dielectric response", "method": {"name": "r²SCAN perturbation theory, at 0 K", "program": "dft", "known_error": "In our tests against measurements, in r²SCAN, electronic permittivities of main-group and closed-shell compounds were typically 4% too high (65 crystals), and static ones under 20 were 4% off (85, mostly measured at room temperature)."}, "notes": ["The indices and the reflectance, at normal incidence, hold well below the gap and above the vibrations, and the polarisability is by Clausius and Mossotti's relation. A single permittivity is a mean over directions, and the single index and the reflectance follow from the mean electronic permittivity. The principal indices are listed lowest first, and the birefringence is their spread.", "Tensors have x along a and y in the plane of a and b, and a Born tensor is that of the atom at its site's listed position, with a row for each direction of the field. An element's sites are numbered in the structure's order.", "The listed frequencies are harmonic, at Γ and transverse, with each degenerate set given once. Stability away from Γ wasn't calculated.", "The static permittivity is for a cell that keeps its shape, so it leaves out any part from a piezoelectric strain.", "The remaining notes are on the crystal's structure and ground state.", "The gap in r²SCAN is typically 20 to 30% too narrow, by our tests."], "structure": {"cell": {"a": 5.206, "b": 6.895, "c": 8.998, "alpha": 70.06, "beta": 84.93, "gamma": 82.23}, "sites": [["Sr", "1a", 0, 0, 0], ["Sr", "1a", 0.4536, 0.6241, 0.8458], ["As", "1a", 0.0386, 0.9151, 0.5452], ["As", "1a", 0.4752, 0.7053, 0.3458], ["As", "1a", 0.4963, 0.1886, 0.2569], ["As", "1a", 0.5069, 0.1588, 0.7162], ["As", "1a", 0.9704, 0.4447, 0.1708], ["As", "1a", 0.979, 0.4305, 0.6253], ["O", "1a", 0.0127, 0.6357, 0.9973], ["O", "1a", 0.1131, 0.9737, 0.7042], ["O", "1a", 0.2036, 0.7481, 0.2474], ["O", "1a", 0.2275, 0.2472, 0.1308], ["O", "1a", 0.233, 0.3357, 0.7656], ["O", "1a", 0.3563, 0.773, 0.5235], ["O", "1a", 0.5166, 0.9645, 0.893], ["O", "1a", 0.6258, 0.9482, 0.2361], ["O", "1a", 0.7089, 0.3353, 0.1018], ["O", "1a", 0.7331, 0.3168, 0.7689], ["O", "1a", 0.8899, 0.6741, 0.6577]], "relaxed_in": "r²SCAN", "starting_structure": "a guess, made by putting other elements into another crystal's structure, and relaxing or resizing it with learned potentials"}, "values": {"static_permittivity": 11.1, "electronic_permittivity": 3.67, "ionic_permittivity": 7.41, "refractive_index": 1.92, "principal_refractive_indices": [1.812, 1.944, 1.988], "birefringence": 0.176, "reflectance_below_the_gap": 0.099, "electronic_polarisability_Å3_per_formula_unit": 33.8, "static_permittivity_tensor": [[13.4, 2.1, 0.42], [2.1, 11.6, 0.44], [0.42, 0.44, 8.22]], "electronic_permittivity_tensor": [[3.87, 0.07, -0.07], [0.07, 3.84, -0.12], [-0.07, -0.12, 3.31]], "born_charges_e": [{"site": "Sr1", "mean": 2.7, "tensor": [[2.43, -0.02, 0.07], [0, 2.55, 0.2], [0.04, -0.11, 3.12]]}, {"site": "Sr2", "mean": 2.65, "tensor": [[2.54, -0.13, -0.07], [0.02, 2.65, 0.04], [-0.12, -0.08, 2.76]]}, {"site": "As1", "mean": 2.57, "tensor": [[2.28, 0.26, -0.01], [0.39, 3.36, 0.22], [-0.54, 0.48, 2.07]]}, {"site": "As2", "mean": 2.46, "tensor": [[2.47, 0.11, -0.2], [0.92, 2.6, 0.01], [-0.09, 0.02, 2.31]]}, {"site": "As3", "mean": 2.58, "tensor": [[3.12, 0.4, -0.1], [-0.42, 2.67, -0.67], [0.15, -0.46, 1.95]]}, {"site": "As4", "mean": 2.86, "tensor": [[3.81, 0.48, 0.1], [0.62, 3.09, -0.02], [0.22, -0.31, 1.69]]}, {"site": "As5", "mean": 2.74, "tensor": [[3.23, 0.2, 0], [0.45, 3.04, 0.17], [-0.03, -0.3, 1.96]]}, {"site": "As6", "mean": 2.82, "tensor": [[3.17, 0.27, 0.09], [-0.29, 3.37, -0.85], [0.08, -0.48, 1.91]]}, {"site": "O1", "mean": -1.78, "tensor": [[-1.35, -0.16, 0.35], [-0.3, -1.77, 0.74], [0.37, 0.48, -2.21]]}, {"site": "O2", "mean": -2.04, "tensor": [[-1.8, -0.27, -0.47], [-0.66, -2.31, -1.05], [-0.49, -0.51, -2.01]]}, {"site": "O3", "mean": -1.72, "tensor": [[-2.11, 0.05, -0.77], [-0.71, -1.36, -0.31], [-0.78, 0.11, -1.69]]}, {"site": "O4", "mean": -1.94, "tensor": [[-2.79, 0.95, -0.65], [0.96, -1.73, -0.05], [-0.51, 0.03, -1.31]]}, {"site": "O5", "mean": -1.99, "tensor": [[-2.78, 0.92, -0.67], [0.88, -1.87, 0.12], [-0.49, 0.1, -1.32]]}, {"site": "O6", "mean": -1.93, "tensor": [[-1.95, 0.86, 0.29], [0.83, -1.94, -0.35], [1.02, -1.05, -1.9]]}, {"site": "O7", "mean": -1.76, "tensor": [[-1.46, -0.13, 0.01], [-0.21, -1.75, 0.7], [-0.03, 0.42, -2.08]]}, {"site": "O8", "mean": -1.98, "tensor": [[-1.38, -0.57, 0.48], [-0.11, -3.41, 0.31], [0.2, 0.8, -1.16]]}, {"site": "O9", "mean": -2.03, "tensor": [[-2.97, -1.21, 0.45], [-1.03, -1.55, 0.21], [0.34, 0.18, -1.57]]}, {"site": "O10", "mean": -2.12, "tensor": [[-3.03, -1.16, 0.6], [-1.02, -1.95, 0.15], [0.38, 0.07, -1.38]]}, {"site": "O11", "mean": -2.08, "tensor": [[-1.43, -0.83, 0.48], [-0.32, -3.69, 0.43], [0.29, 0.62, -1.13]]}], "infrared_active_frequencies_cm-1": [51, 57, 68, 75, 89, 93, 95, 100, 107, 112, 120, 125, 129, 139, 144, 149, 159, 167, 171, 180, 184, 195, 208, 212, 240, 248, 278, 284, 291, 309, 310, 318, 347, 355, 364, 375, 442, 462, 501, 503, 519, 560, 568, 576, 580, 600, 638, 648, 735, 747, 808, 818, 846, 858], "permittivity_that_each_adds": [0.28, 0.08, 0.22, 0.47, 0.37, 0.11, 1.26, 0.03, 0.09, 0.26, 0.05, 0.09, 0.27, 0.05, 0.05, 0.19, 0.11, 0.07, 0.1, 0.04, 0.02, 0.05, 0.03, 0.01, 0.28, 0.22, 0.02, 0.11, 0.16, 0.08, 0.4, 0.11, 0.02, 0.12, 0.06, 0.07, 0.19, 0.17, 0.02, 0.06, 0.01, 0.23, 0.17, 0.04, 0.03, 0.14, 0.11, 0.12, 0.02, 0.03, 0.03, 0.01, 0.02, 0.03], "other_optical_frequencies_cm-1": [], "highest_polar_longitudinal_frequency_cm-1": 876}, "ground_state": {"method": "r²SCAN", "program": "dft", "energy_above_hull_meV_per_atom": 5, "magnetic_order": "none"}, "notes_on_the_results": {"notes": ["Of the 7.41 that the ions add to the mean permittivity, 1.26 comes from the vibration at 95 cm⁻¹ (kinetic energy 40% As, 39% Sr and 21% O). The lowest vibration that adds 0.1 or more is at 51 cm⁻¹ (50% As, 25% O and 25% Sr), and adds 0.28. The polar vibrations' mean frequency, weighted by what each adds and taken over inverse squares, is 114 cm⁻¹.", "The lowest optical vibration's kinetic energy is 50% As, 25% O and 25% Sr, and the highest one's 85% O and 15% As."]}, "run_times": {"this_property": ["r²SCAN DFPT Γ-point phonons, permittivity and Born charges with their ground state (19 atoms, 36 k-points, further k-points of its own for the field's response): 56 s on 16 vCPUs (AMD EPYC)."]}}